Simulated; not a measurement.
{"property": "nucleation of a metal on a surface: a small cluster, flat against heaped", "metal": "Ni", "atoms": 6, "substrate": "graphene", "series": ["Ni clusters on graphene, by the number of atoms", "Clusters of 6 atoms on graphene, by the metal", "Clusters of 6 Ni atoms, by the substrate"], "slab": "It's one free-standing layer. Its cell has 50 atoms.", "method": "Plane-wave PAW DFT, with a dipole correction, a 4×4 k-mesh and 0.05 eV of Gaussian smearing, from which the energies are extrapolated to none. r²SCAN+rVV10 (cutoff 510 eV) chose the structures. PBEsol (420 eV) and rev-vdW-DF2 (420 eV) relaxed those again wherever they give a value, with no wider search. Each of these has its own lattice constant. In the DFT code each final energy had a search for lower electronic states with collinear spins, which doesn't try every magnetic order. There is no spin–orbit, zero-point or thermal term, and no vibrations were calculated. The free atom is in each method's lowest state, which needn't be the real atom's.", "search": "The learned potentials PET-MAD-S v1.6.0 and PET-OMat-S v1.0.0 (with D3) and a third one relaxed 490 random, grown and altered starts, and any that split or came within 4.3 Å of its periodic image was dropped. r²SCAN+rVV10 at 450 eV on a 2×2 k-mesh shifted off Γ began to relax 22 of their low structures, and went on with 8, of which 4 had the full settings. A potential also chose some of the relaxations' steps, but every structure here ends on DFT's own forces (at most 0.06 eV/Å, or 0.08 in the other relaxed methods).", "definitions": "A cluster is heaped if an atom sits on top of others, or stands over 1.2 Å above one and clearly further from the slab, so an upright one counts. Any other is called flat, and can be tilted, puckered or even three-dimensional. Either may be a saddle. One under which a bond of the slab has parted counts apart, as reacted. Reactions, alloying and defects weren't searched for. But for their difference, the energies are of the lower of flat and heaped, and a positive binding is a gain.", "known_errors": "This method missed our own marks against measurements. In r²SCAN+rVV10, dimers' binding on metals had a median error of 47% (0.09 eV; always guessing the measured median gives 34%), too strong in 6 of 14, with the right sign in 10 of 11 changes over 0.1 eV. Lone atoms' binding, nearly all on metals, had a median error of 26% (0.53 eV; always guessing the measured median gives 15%), too strong in 21 of 26, with the right sign in 48 of 62 changes over 0.1 eV. Whether the flat cluster of six is the lower gave the observed wetting in 50 of 59 pairs, and wrongly said 'wets' in 9 and 'does not wet' in 0, while guessing that metals alone are wetted gets 50. No nitride, silica or passivated face was among these. A search of twice the effort from another seed, on 25 random pairs of this sort, ended over 0.1 eV lower for 8 of 129 structures and as much higher for 1 (by at most 1.2 eV, or 11% of that one's binding against free atoms). It found 6 forms that the first hadn't, and missed 3. With a denser mesh (and a metal one layer thicker) or a wider sheet, the binding per atom of 12 clusters of four against free atoms moved by at most 0.09 eV (2%). Heaped less flat moved by at most 0.11 eV (10% of its mean size), but for one case whose new search missed the lowest heap, by 2.0 eV.", "doubts": ["Some of these results are doubtful; see the notes after them."], "energies_eV": {"heaped less flat, for the whole cluster (positive if flat is lower)": {"r²SCAN+rVV10": -1.93, "PBEsol": -1.11, "rev-vdW-DF2": -1.35}, "binding per atom, against lone adatoms": {"r²SCAN+rVV10": 1.52, "PBEsol": 1.19, "rev-vdW-DF2": 1.3}, "binding of the last atom, against a lone adatom": {"r²SCAN+rVV10": 2.51, "PBEsol": 1.53, "rev-vdW-DF2": 1.76}, "energy per atom over the bulk metal": {"r²SCAN+rVV10": 2.14, "PBEsol": 2.18, "rev-vdW-DF2": 2.03}, "binding per atom, against free atoms": {"r²SCAN+rVV10": 2.71, "PBEsol": 3.28, "rev-vdW-DF2": 2.85}, "binding against two clusters, of 4 and 2 atoms": {"r²SCAN+rVV10": 2.63, "PBEsol": 2.56, "rev-vdW-DF2": 2.32}, "binding against two clusters, of 3 and 3 atoms": {"r²SCAN+rVV10": 2.74, "PBEsol": 2.81, "rev-vdW-DF2": 2.42}}, "agreement_on_the_sign": {"heaped less flat, for the whole cluster (positive if flat is lower)": "all 3 methods agree", "binding per atom, against lone adatoms": "all 3 methods agree"}, "structures_in_r²SCAN+rVV10": {"surface_cell_ang": [[12.27, 0.0], [6.14, 10.63]], "flat": {"shape": "planar", "raised_atoms": 0, "distances_between_neighbours_ang": [2.29, 2.29, 2.33, 2.33, 2.34, 2.34, 2.35, 2.35, 2.35], "each_atom's_nearest_in_the_slab_ang": ["C 2.08, C 2.09", "C 2.12, C 2.20", "C 2.12, C 2.20", "C 2.08, C 2.09", "C 2.07, C 2.07", "C 2.07, C 2.07"], "heights_over_the_clean_slab's_highest_atom_but_H_ang": [1.9, 1.97, 1.97, 1.9, 1.95, 1.95], "largest_move_of_a_slab_atom_but_H_ang": 0.13, "bader_charge_e": 1.08, "atoms'_Hirshfeld_moments_muB": [0.7, 0.7, 0.7, 0.7, 0.8, 0.8], "moment_of_the_cell_muB": 4.1, "work_function_eV": 4.32, "binding_within_the_cluster_lifted_off_and_frozen_eV": 12.54, "binding_of_that_frozen_cluster_to_the_slab_eV": 1.78, "distance_to_its_periodic_image_ang": 6.8, "atoms_from_its_middle_ang": ["Ni -0.02 -2.03 -0.04", "Ni 1.17 -0.02 0.03", "Ni -1.17 0.02 0.03", "Ni 0.02 2.03 -0.04", "Ni -2.31 2.02 0.01", "Ni 2.31 -2.01 0.01"], "nearest_slab_atoms_ang": ["C -3.08 1.78 -1.89", "C 3.08 -1.77 -1.89", "C 1.85 -2.49 -1.95", "C -1.85 2.50 -1.95", "C -0.62 -2.49 -1.98", "C 0.63 2.50 -1.97", "C -0.60 1.78 -2.02", "C 0.61 -1.78 -2.02", "C -1.85 -0.36 -1.94", "C 1.85 0.36 -1.94", "C 0.62 -0.35 -2.07", "C -0.62 0.35 -2.07", "C -1.86 -1.78 -1.93", "C 1.86 1.79 -1.93", "C -3.09 0.35 -1.90", "C 3.09 -0.35 -1.90", "C -0.62 -3.92 -1.96", "C 0.62 3.92 -1.96", "C 1.84 -3.92 -2.00", "C -1.84 3.92 -2.00", "C -4.31 2.49 -1.91", "C 4.32 -2.48 -1.91", "C 0.62 -4.62 -1.99", "C -0.61 4.62 -1.99", "C 3.07 -4.61 -2.00", "C -3.07 4.61 -2.00", "C -4.30 3.90 -1.96", "C 4.30 -3.90 -1.96"]}, "heaped": {"shape": "three-dimensional", "raised_atoms": 3, "distances_between_neighbours_ang": [2.26, 2.28, 2.29, 2.3, 2.32, 2.32, 2.33, 2.34, 2.34, 2.35, 2.48, 2.56, 3.24], "each_atom's_nearest_in_the_slab_ang": ["C 2.14, C 2.16", "C 2.02, C 2.08", "C 3.79", "C 3.89", "C 2.04, C 2.05", "C 4.02"], "heights_over_the_clean_slab's_highest_atom_but_H_ang": [2.08, 2.02, 3.79, 3.9, 2.01, 3.98], "largest_move_of_a_slab_atom_but_H_ang": 0.13, "bader_charge_e": 0.58, "atoms'_Hirshfeld_moments_muB": [0.8, 0.7, 1.4, 1.3, 0.7, 1.2], "moment_of_the_cell_muB": 6.0, "work_function_eV": 3.98, "binding_within_the_cluster_lifted_off_and_frozen_eV": 14.62, "binding_of_that_frozen_cluster_to_the_slab_eV": 1.63, "distance_to_its_periodic_image_ang": 9.7, "atoms_from_its_middle_ang": ["Ni -0.18 -1.37 -0.88", "Ni -1.23 0.71 -0.94", "Ni 0.15 1.36 0.83", "Ni 1.10 -0.73 0.94", "Ni 1.33 0.59 -0.95", "Ni -1.17 -0.57 1.02"], "nearest_slab_atoms_ang": ["C -0.70 1.07 -2.86", "C 1.78 1.06 -2.89", "C 0.55 0.34 -2.84", "C -1.93 0.34 -2.87", "C -0.69 -1.80 -2.92", "C 0.55 -1.10 -2.89", "C 3.01 0.33 -2.91", "C -1.93 -1.09 -2.90", "C -0.69 2.49 -2.97", "C 1.77 2.48 -2.93", "C -3.16 1.06 -2.93", "C -0.69 -3.22 -2.96", "C 1.78 -1.80 -2.98", "C 3.00 -1.08 -2.97", "C -1.92 3.18 -3.00", "C -3.15 2.47 -2.97", "C 0.54 3.19 -2.98", "C 0.54 -3.92 -3.00"]}}, "lone_adatom": {"binding_against_the_free_atom_eV": {"r²SCAN+rVV10": 1.19, "PBEsol": 2.09, "rev-vdW-DF2": 1.55}, "in_r²SCAN+rVV10": {"each_atom's_nearest_in_the_slab_ang": ["C 2.09, C 2.09, C 2.09, C 2.09, C 2.09, C 2.09"], "heights_over_the_clean_slab's_highest_atom_but_H_ang": [1.5], "largest_move_of_a_slab_atom_but_H_ang": 0.03, "bader_charge_e": 0.49, "atoms'_Hirshfeld_moments_muB": [0.0], "moment_of_the_cell_muB": 0.0, "work_function_eV": 3.7}}, "free_atom's_unpaired_electrons": {"r²SCAN+rVV10": 2.0, "PBEsol": 2.0, "rev-vdW-DF2": 2.0}, "bulk_metal_cohesive_energy_eV": {"r²SCAN+rVV10": 4.85, "PBEsol": 5.46, "rev-vdW-DF2": 4.88}, "clean_slab_in_r²SCAN+rVV10": {"work_function_eV": 4.27}, "other_runs": "Those of the lone adatom, the clean slab and the other references are in this pair's record of two atoms, and each smaller cluster's in its own.", "notes_on_the_results": {"doubts": ["The program questioned the state or energy of the flat cluster in rev-vdW-DF2 (unconfirmed_state) and the free atom in rev-vdW-DF2 (unfinished_search)."]}, "run_times": ["relaxations with a learned potential, and not DFT, 5 runs (56 atoms): 2 to 23 s each on one shared H100.", "search for a cluster's structures on the learned potential PET-MAD-S v1.6.0 (56 atoms): 325 s on 8 vCPUs (AMD EPYC).", "search for a cluster's structures on the learned potential PET-OMat-S v1.0.0 (56 atoms): 260 s on 8 vCPUs (AMD EPYC).", "r²SCAN+rVV10 points of a first look at a cluster, in the DFT code, 10 runs (56 atoms): 48 to 149 s each on 8 vCPUs (AMD EPYC).", "r²SCAN+rVV10 points of a first look at a cluster (first steps chosen on PET-MAD-S v1.6.0, corrected to them), in the DFT code, 7 runs (56 atoms): 69 to 98 s each on 8 vCPUs (AMD EPYC).", "r²SCAN+rVV10 points of a first look at a cluster (first steps chosen on PET-OMat-S v1.0.0, corrected to them), in the DFT code, 5 runs (56 atoms): 85 to 102 s each on 8 vCPUs (AMD EPYC).", "r²SCAN+rVV10 points that relax a cluster (first steps chosen on PET-OMat-S v1.0.0, corrected to them), in the DFT code (56 atoms): 332 s on 8 vCPUs (AMD EPYC).", "r²SCAN+rVV10 points that relax a cluster, in the DFT code, 4 runs (56 atoms): 78 to 585 s each on 8 vCPUs (AMD EPYC).", "r²SCAN+rVV10 points that relax a cluster (first steps chosen on PET-MAD-S v1.6.0, corrected to them), in the DFT code, 3 runs (56 atoms): 118 to 183 s each on 8 vCPUs (AMD EPYC).", "r²SCAN+rVV10 points that relax a cluster, with the search for lower states, in the DFT code, 2 runs (56 atoms): 407 to 705 s each on 16 vCPUs (AMD EPYC).", "r²SCAN+rVV10 points that relax a cluster, with the search for lower states (first steps chosen on PET-MAD-S v1.6.0, corrected to them), in the DFT code, 2 runs (56 atoms): 431 to 497 s each on 16 vCPUs (AMD EPYC).", "PBEsol points that relax a cluster, with the search for lower states, in the DFT code, 2 runs (56 atoms): 303 to 346 s each on 16 vCPUs (AMD EPYC).", "rev-vdW-DF2 points that relax a cluster, with the search for lower states, in the DFT code, 2 runs (56 atoms): 215 to 314 s each on 16 vCPUs (AMD EPYC).", "r²SCAN+rVV10 single points of a cluster lifted off its slab, with the search for lower states, in the DFT code, 2 runs (6 atoms): 281 to 366 s each on 8 vCPUs (AMD EPYC)."]}